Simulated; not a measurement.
{"reaction": "TiI4 + SiCl3 → TiI3 + SiCl3I", "what": "Abstraction in the gas: SiCl3 takes I from Ti.", "about": "One reaction of two uncharged molecules in the gas. The first is a precursor for atomic layer or chemical vapour deposition, a fragment of one or the product of its earlier exchanges, and the other a co-reactant, etchant, by-product or radical that it may meet. Such reactions run where doses overlap, and are only analogues of those on a surface. The reaction was listed by rule, so the same pair may react faster in another way, and its molecules may never have been made. Each is taken as a monomer, though some, such as BH3 and many of Al's, dimerise. Formulas show which atoms are joined, and no multiple bonds.", "method": {"program": "PySCF 2.15.1, in Gaussian basis sets with density fitting. Elements beyond Kr have scalar-relativistic core potentials, and lighter ones no relativity.", "search": "The learned potential OrbMol-v2 searched each molecule's shapes, conformers and spins. It sought the path from random guesses with the bonds half made, and by drawing the free molecules together, and followed each saddle down on both sides. Isomers of one complex are taken to interconvert freely.", "structures": "The lowest few forms of each molecule and the lowest path's saddles were relaxed in ωB97X-D3(BJ), in def2-TZVP with def2-SVP on C and H. So were that path's intermediates, and the reactants' complex and the deepest one where the potential binds them by over 34 kJ/mol, in one whole spin. That functional also gave the harmonic vibrations (by finite differences), the dipoles, the Mayer bond orders and the Hirshfeld charges, whose free atoms are spherical, spin-restricted Hartree–Fock ones.", "energies": "Single points on those structures in def2-TZVPD, with no counterpoise correction. ωB97M-V is the main method, and each molecule has the spin that is lowest in it. Open shells are unrestricted, and so is a singlet saddle, pair's complex or molecule with a partly filled d shell, where ωB97X-D3(BJ) finds that lower. Those states were tested for stability only in that functional, from which the others start. The d⁰ molecules of Cr, Ru and Os were tested too, unless a doubt says otherwise, but are taken as open shells only where all four functionals prefer that by 8 kJ/mol or more, since exact exchange favours it. Other singlet molecules are restricted and untested. r²SCAN has no exact exchange, and usually puts barriers too low. Spin–orbit coupling is left out, but for the levels of free O, OH and halogen atoms, which are from separate first-order PBE0 runs in our DFT code.", "CCSD(T)": "On restricted Hartree–Fock orbitals with a frozen core, in def2-TZVPP, plus MP2's change on going to def2-QZVPP. It isn't extrapolated to a complete basis. Transition metals' outer s and p shells, and the d shells of Ga to Br and In to I, are correlated in these valence bases with no counterpoise correction, which overbinds their saddles and complexes (by up to 26 kJ/mol, or 39%, in a few tests in MP2).", "thermal_terms": "Ideal gases at 1 bar, of rigid rotors with unscaled harmonic vibrations, each in one conformer. The entropy of modes under about 100 cm⁻¹ is damped by Grimme's formula. All the methods share these terms.", "rates": "Transition-state theory from the free reactants over each saddle, with Eckart's tunnelling. That is in series with their meeting, as hard spheres 5 Å across, and with the products' parting, by detailed balance with such a meeting (or for a single product, with its falling apart at kT/h). They're forward rates, in the limit of high pressure, with any complex in a steady state. An error of 10 kJ/mol changes one eightfold at 300 °C. The shared entropies' error can be tenfold too, and isn't in the spread."}, "known_errors": ["Against measurements on small molecules, ωB97M-V missed three of our five marks. Its reaction enthalpies are off by 7 kJ/mol on average (8%) in 27 cases with no transition metal, which passed, and by 20 (24%) in 14 with one, which missed. Its 16 rates of abstraction are off threefold on average, which passed. Its 12 other rates are off twentyfold, and their changes between like cases by 106%, which missed. The worst are its only two of transition metals: Ti(NMe2)4 with NH3 is ten million times too slow, for no known reason, and Fe(CO)4 with H2, which changes spin, 20,000 times too fast. Its 20 activation energies are off by 7 kJ/mol (42%), which missed. In that order CCSD(T), which lacks that Ti case, is off by 6%, 16%, elevenfold, eightfold and 21%. Four more cases have no calculated rate. Nearly all the rates are of silanes and germanes, and none is of Mo, W, Ru, Rh or Ir, nor of an exchange between centres, a silylation, an addition to an oxo or a transfer of O.", "In 47 random cases with a rate, most of them small, a separate search from other random starts gave one over ten times higher in 1 (2%), by 300,000 times, and over ten times lower in 2.", "DFT refines only the potential's lowest saddle for a stage, unless that fails. "], "molecules": {"TiI4": {"spin": "singlet", "reacting_bonds": ["Ti–I 2.49 Å, order 1.33"], "dipole_D": 0.0, "symmetry_number": 12}, "SiCl3": {"spin": "doublet", "dipole_D": 0.59, "symmetry_number": 3}, "TiI3": {"spin": "doublet", "dipole_D": 0.0, "symmetry_number": 6}, "SiCl3I": {"spin": "singlet", "reacting_bonds": ["Si–I 2.39 Å, order 1.24"], "charges_e": ["Si +0.29"], "dipole_D": 0.48, "symmetry_number": 3}}, "reaction_enthalpy_at_298_K_kJ_mol": {"ωB97M-V": -112.5, "PBE0-D3(BJ)": -71.2, "r²SCAN-D4": -34.8, "CCSD(T)": -57.9, "range": "77.7 kJ/mol, 112% of their mean size", "signs": "agree"}, "of_which_zero_point_kJ_mol": 1.1, "reaction_entropy_at_298_K_J_mol_K": 14.5, "ωB97M-V_reaction_free_energy_at_1_bar_kJ_mol": {"100 °C": -118.3, "200 °C": -120.2, "300 °C": -122.3, "400 °C": -124.4}, "paths": [{"whole_spin": "doublet", "tries": 64, "path": "The lowest found. A lower one may exist.", "stages": [{"no_barrier": "On the potential the free reactants can fall together into the products' complex with no barrier. ωB97X-D3(BJ) single points at 15 places on that approach, from +4 to -162 kJ/mol over those molecules in their lowest spins, show none over 4 kJ/mol, though one between two of them wouldn't show, and that functional and basis tend to bind more than ωB97M-V does."}], "lowest_complexes_found": [{"what": "the products' complex", "enthalpy_over_the_free_reactants_at_298_K_kJ_mol": {"ωB97M-V": -149.1, "PBE0-D3(BJ)": -113.1, "r²SCAN-D4": -61.3, "range": "87.8 kJ/mol, 81% of their mean size", "signs": "agree"}, "entropy_at_298_K_J_mol_K": -151.2, "parting": ["Ti–I 2.75 Å, order 0.55"], "forming": ["Si–I 2.44 Å, order 1.04"], "charge_on_the_first_reactants_atoms_e": -0.16, "spin_on_them": 0.99}, {"what": "the reactants' complex", "enthalpy_over_the_free_reactants_at_298_K_kJ_mol": {"ωB97M-V": -34.7, "PBE0-D3(BJ)": -42.5, "r²SCAN-D4": -18.3, "range": "24.2 kJ/mol, 76% of their mean size", "signs": "agree"}, "entropy_at_298_K_J_mol_K": -175.3, "parting": ["Ti–I 2.51 Å, order 1.26"], "forming": ["Si–I 3.22 Å, order 0.14"], "other_bonds_between_the_two": ["Ti–Si 2.78 Å, order 0.41", "I–Si 3.22 Å, order 0.14", "I–Si 3.22 Å, order 0.14"], "charge_on_the_first_reactants_atoms_e": 0.09, "spin_on_them": 0.61}]}], "rates": {"no_saddle": "The methods enter only by the reaction's free energy, so their agreement says nothing of the rate's error.", "°C": [100, 200, 300, 400], "log10_rate_constant_cm3_per_molecule_and_s": {"hard spheres": [-9.7, -9.6, -9.6, -9.5]}, "ωB97M-V_log10_chance_per_collision": [0.0, 0.0, 0.0, 0.0], "ωB97M-V_limited_at_300_°C_by": "the reactants' meeting, so this is only a ceiling, and the need to line up can make the real rate far lower"}, "notes_on_the_results": {"doubts": ["TiI4 didn't converge in PW6B95-D3(BJ)."]}, "run_times": ["search over shapes, conformers and spins, with the learned potential OrbMol-v2, 4 runs (4 to 5 atoms): 12 to 17 s each on 4 vCPUs (AMD EPYC).", "ωB97X-D3(BJ) relaxations and vibrations, and single points in four functionals, in PySCF, 2 runs (5 atoms): 157 to 1,523 s each on 8 vCPUs (AMD EPYC, Intel Xeon).", "ωB97X-D3(BJ) relaxations and vibrations, and single points in four functionals, in PySCF (4 atoms): 217 s on 4 vCPUs (AMD EPYC).", "ωB97X-D3(BJ) relaxations and vibrations, and single points in four functionals, in PySCF (4 atoms): 808 s on 16 vCPUs (AMD EPYC).", "search for a reaction's path, with the learned potential OrbMol-v2 (9 atoms): 118 s on 16 vCPUs (AMD EPYC).", "ωB97X-D3(BJ) single points along a path, in PySCF (9 atoms): 4,186 s on 16 vCPUs (Intel Xeon).", "ωB97X-D3(BJ) relaxation of a complex, its vibrations, and single points in four functionals, in PySCF, 2 runs (9 atoms): 4,650 to 5,592 s each on 16 vCPUs (AMD EPYC, Intel Xeon).", "CCSD(T) in a triple-zeta basis, and MP2 in that and a quadruple-zeta one, in PySCF, 2 runs (4 to 5 atoms): 2,501 to 3,344 s each on 16 vCPUs (AMD EPYC).", "CCSD(T) in a triple-zeta basis, and MP2 in that and a quadruple-zeta one, in PySCF, 2 runs (4 to 5 atoms): 302 to 537 s each on 8 vCPUs (AMD EPYC)."]}